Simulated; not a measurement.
{"series": "Ordered monolayers: R = undecyl; bare W(110); 4.72 molecules per nm²", "what_changes": "the head", "about": "These values are gathered from the members' own records, and the series may have further members that aren't given here. A pair of members is compared in the methods that have both. The methods disagree on it if two put it in opposite orders, each by more than any stated margin, and it's otherwise too close to tell if one is within that margin. Signs are counted likewise. A percentage is null where the mean size is within the margin. Agreement between methods doesn't show that they're right.", "quantities": [{"quantity": "the energy of the equation, per molecule, in eV", "methods_and_checks": ["Plane-wave PAW DFT in VASP 6.6.1, at 0 K with no vibrations. rev-vdW-DF2 relaxed the structures, and r²SCAN+rVV10, optB88-vdW and BEEF-vdW are single points on those. These calculations missed our marks against measured monolayers, as their changes of work function are off by 69 to 87%, mostly too negative, and their energies are unchecked. A second, harder search of 55 random layers found a packing over 0.1 eV lower for 3 of them, by up to 0.3 eV (16%). It moved their changes of work function, which depend strongly on the packing, by about 0.14 eV (12%) on average, and by up to 1.6 eV."], "members": [{"member": "R–COOH → RCOO* + ½ H₂", "note": "A carboxylate has bent over, and binds through its carbon too, with two single C–O bonds. Its dipole is unlike the upright form's.", "rev-vdW-DF2": -3.07, "r²SCAN+rVV10": -3.21, "optB88-vdW": -3.44}, {"member": "R–PO(OH)₂ → RPO₃H* + ½ H₂", "rev-vdW-DF2": -3.69, "r²SCAN+rVV10": -3.93, "optB88-vdW": -4.14, "BEEF-vdW": -3.0}, {"member": "R–SH → RS* + ½ H₂", "rev-vdW-DF2": -3.25, "r²SCAN+rVV10": -3.43, "optB88-vdW": -3.53, "BEEF-vdW": -2.79}]}, {"quantity": "the change of work function, in eV", "methods_and_checks": ["Plane-wave PAW DFT in VASP 6.6.1, at 0 K with no vibrations. rev-vdW-DF2 relaxed the structures, and r²SCAN+rVV10, optB88-vdW and BEEF-vdW are single points on those. These calculations missed our marks against measured monolayers, as their changes of work function are off by 69 to 87%, mostly too negative, and their energies are unchecked. A second, harder search of 55 random layers found a packing over 0.1 eV lower for 3 of them, by up to 0.3 eV (16%). It moved their changes of work function, which depend strongly on the packing, by about 0.14 eV (12%) on average, and by up to 1.6 eV."], "members": [{"member": "R–COOH → RCOO* + ½ H₂", "note": "A carboxylate has bent over, and binds through its carbon too, with two single C–O bonds. Its dipole is unlike the upright form's.", "rev-vdW-DF2": -1.09, "r²SCAN+rVV10": -1.21, "optB88-vdW": -1.0}, {"member": "R–PO(OH)₂ → RPO₃H* + ½ H₂", "rev-vdW-DF2": -3.08, "r²SCAN+rVV10": -3.19, "optB88-vdW": -3.05, "BEEF-vdW": -2.94}, {"member": "R–SH → RS* + ½ H₂", "rev-vdW-DF2": -2.16, "r²SCAN+rVV10": -2.28, "optB88-vdW": -2.12, "BEEF-vdW": -2.04}]}]}